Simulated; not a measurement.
{"solid": "NiP", "about": "A crystal that was tested as a rival to conductors in their atomic layer deposition. It may be unstable, or no solid at these temperatures. It was relaxed from 3 structures of databases, of which the lowest goes on, with no shaking. No other forms were searched, so this needn't be the lowest or the usual one.", "method": "Plane-wave PAW DFT, with no Hubbard U or spin–orbit coupling. rev-vdW-DF2 made the structures, and the other functionals are single points on those. Each energy had a search for lower electronic states, and is extrapolated to no smearing. optB88-vdW is close kin to rev-vdW-DF2, so their agreement shows little, and RPBE has no dispersion, which leaves layered and molecular crystals strained or unbound. Every functional's thermal terms come from rev-vdW-DF2's harmonic phonons (by phonopy), at a fixed volume, with no electronic, magnetic or configurational entropy. Melting, sublimation and other changes of phase are ignored.", "lab_check": "This sort of solid hasn't been checked against measurements here.", "formation_in_eV_an_atom": {"from": "solid Ni and black phosphorus", "static_energy": {"rev-vdW-DF2": -0.457, "r²SCAN+rVV10": -0.481, "optB88-vdW": -0.417, "RPBE": -0.427}, "agreement_on_that": "The methods agree on the sign, and range over 0.06 eV an atom, or 14% of their mean.", "enthalpy_at_298_K": {"rev-vdW-DF2": -0.457, "r²SCAN+rVV10": -0.481, "optB88-vdW": -0.417, "RPBE": -0.427}, "free_energy_at_200_°C": {"rev-vdW-DF2": -0.452, "r²SCAN+rVV10": -0.477, "optB88-vdW": -0.413, "RPBE": -0.423}, "free_energy_at_300_°C": {"rev-vdW-DF2": -0.452, "r²SCAN+rVV10": -0.476, "optB88-vdW": -0.412, "RPBE": -0.422}, "free_energy_at_400_°C": {"rev-vdW-DF2": -0.451, "r²SCAN+rVV10": -0.475, "optB88-vdW": -0.411, "RPBE": -0.421}}, "in_rev-vdW-DF2": {"space_group": "Pbca (61)", "volume_in_Å³_an_atom": 12.68, "shortest_distances_in_Å": {"Ni–Ni": 2.53, "Ni–P": 2.244, "P–P": 2.441}, "structure": {"cell": {"a_Å": 4.873, "b_Å": 6.925, "c_Å": 6.011, "alpha": 90.0, "beta": 90.0, "gamma": 90.0}, "fractional_positions": "Ni 0.9847 0.6001 0.8066; Ni 0.4847 0.8999 0.1934; Ni 0.5153 0.3999 0.3066; Ni 0.0153 0.1001 0.6934; Ni 0.0153 0.3999 0.1934; Ni 0.5153 0.1001 0.8066; Ni 0.4847 0.6001 0.6934; Ni 0.9847 0.8999 0.3066; P 0.8249 0.8844 0.9423; P 0.3249 0.6156 0.0577; P 0.6751 0.1156 0.4423; P 0.1751 0.3844 0.5577; P 0.1751 0.1156 0.0577; P 0.6751 0.3844 0.9423; P 0.3249 0.8844 0.5577; P 0.8249 0.6156 0.4423"}, "other_forms": [{"space_group": "Cmc2_1 (36)", "higher_by_eV_an_atom": 0.005}, {"space_group": "Pnma (62)", "higher_by_eV_an_atom": 0.007}], "phonons": {"atoms_in_the_supercell": 64, "highest_in_cm⁻¹_with_no_LO–TO_splitting": 380, "zero_point_energy_in_eV_an_atom": 0.045, "entropy_at_298_K_in_J/K_a_mole_of_formula_units": 49.1}}, "run_times": ["rev-vdW-DF2 relaxation of a crystal, 3 runs (16 to 40 atoms): 11 to 35 s each on 16 vCPUs (AMD EPYC).", "rev-vdW-DF2 single point, with a search for lower electronic states, 3 runs (16 to 40 atoms): 18 to 70 s each on 16 vCPUs (AMD EPYC).", "r²SCAN+rVV10 single point, with a search for lower electronic states (16 atoms): 30 s on 16 vCPUs (AMD EPYC).", "optB88-vdW single point, with a search for lower electronic states (16 atoms): 20 s on 16 vCPUs (AMD EPYC).", "RPBE single point, with a search for lower electronic states (16 atoms): 21 s on 16 vCPUs (AMD EPYC).", "rev-vdW-DF2 forces for phonopy's finite displacements, in the DFT code (64 atoms): 221 s on 16 vCPUs (AMD EPYC)."]}